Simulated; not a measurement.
{"formula": "TiW4B6", "space_group": "Cmmm", "property": "plasma frequency and Fermi velocity", "method": {"name": "r²SCAN", "program": "The DFT code and BoltzTraP2 26.3.1", "known_error": "In our tests on 28 metals, its plasma frequencies missed the measured ones by 13% in the median and were mostly too high, most of all in the magnets Fe and FeSn, at 1.7 and 2.6 times the measured."}, "notes": ["BoltzTraP2 interpolated the bands from 2397 irreducible k-points. The sums over the Fermi surface are at 300 K, without spin–orbit coupling. The plasma frequency is Drude's, unscreened. All electrons are taken to have one mean free path λ, which isn't calculated. Correlations that make electrons heavier are left out."], "structure": {"cell": {"a": 3.075, "b": 22.217, "c": 3.165}, "sites": [["Ti", "2a", 0, 0, 0], ["W", "4i", 0, 0.3848, 0], ["W", "4j", 0, 0.1947, 0.5], ["B", "4i", 0, 0.2732, 0], ["B", "4j", 0, 0.0816, 0.5], ["B", "4j", 0, 0.4606, 0.5]], "relaxed_in": "r²SCAN", "starting_structure": "a guess, made by putting other elements into another crystal's structure, and relaxing or resizing it with learned potentials"}, "values": {"plasma_frequency_eV": 5.44, "rms_fermi_velocity_1e5_m_per_s": 5.79, "resistivity_times_mean_free_path_1e-16_ohm_m2": 10.4, "lowest_plasma_frequency_eV": 4.65, "highest_plasma_frequency_eV": 5.84, "resistivity_times_mean_free_path_along_best_axis_1e-16_ohm_m2": 8.76, "resistivity_times_mean_free_path_along_worst_axis_1e-16_ohm_m2": 13.8}, "ground_state": {"method": "r²SCAN", "program": "dft", "energy_above_hull_meV_per_atom": 10, "magnetic_order": "none"}, "notes_on_the_results": {"notes": ["The plasma frequency is 5.84 eV along a, 5.75 along c and 4.65 along b, with a root mean square of 5.44. On their own k-mesh, these sums have 0.33 states per eV and atom at the Fermi level.", "The resistivity times λ is 8.76 × 10⁻¹⁶ Ω m² along a, 9.71 along c and 13.8 along b, with a harmonic mean of 10.4."]}, "run_times": {"this_property": ["r²SCAN single point with band energies, 8 runs (11 atoms, 585 k-points): from 8 s (bands at 320 k-points) to 17 s (bands at 1,198 k-points) on 16 vCPUs (AMD EPYC), summing to 96 s.", "BoltzTraP2, band interpolation and Boltzmann transport, 4 runs (11 atoms, 6 bands): from 5 s (144 irreducible k-points) to 40 s (2,397 irreducible k-points) on 4 vCPUs (AMD EPYC), summing to 62 s.", "Together these used 30 vCPU-minutes."]}}